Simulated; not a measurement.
{"formula": "Fr4CuSb2Cl12", "space_group": "C2/m", "property": "plasma frequency and Fermi velocity", "method": {"name": "r²SCAN+rVV10", "program": "The DFT code and BoltzTraP2 26.3.1", "known_error": "In our tests on 28 metals, its plasma frequencies missed the measured ones by 13% in the median and were mostly too high, most of all in the magnets Fe and FeSn, at 1.7 and 2.6 times the measured."}, "notes": ["BoltzTraP2 interpolated the bands from 267 irreducible k-points. The sums over the Fermi surface are at 300 K, without spin–orbit coupling. The plasma frequency is Drude's, unscreened. All electrons are taken to have one mean free path λ, which isn't calculated. Correlations that make electrons heavier are left out.", "These are the figures of the magnetic order that is given, and can change much with that order.", "The remaining notes are on the crystal's structure and ground state.", "Nearly all the compounds of Fr from which the hull is built are copies of like elements' compounds, so a missing competing phase is likelier than usual.", "Without a U, r²SCAN+rVV10 can turn an insulating oxide or halide with moments into a metal.", "r²SCAN+rVV10 can give a metal moments that are too large, or that the real one lacks, and can choose the wrong order."], "caution": "Some of these results are doubtful; see the notes after them.", "values": {"plasma_frequency_eV": 1.07, "rms_fermi_velocity_1e5_m_per_s": 3.48, "resistivity_times_mean_free_path_1e-16_ohm_m2": 149, "lowest_plasma_frequency_eV": 0.23, "highest_plasma_frequency_eV": 1.82, "resistivity_times_mean_free_path_along_best_axis_1e-16_ohm_m2": 51.9, "resistivity_times_mean_free_path_along_worst_axis_1e-16_ohm_m2": null, "spin_polarisation_of_current_percent": -7}, "structure": {"cell": {"a": 13.045, "b": 7.335, "c": 13.015, "beta": 111.83}, "sites": [["Fr", "4i", 0.1227, 0, 0.3735], ["Fr", "4i", 0.3741, 0, 0.1232], ["Cu", "2a", 0, 0, 0], ["Sb", "4i", 0.2535, 0, 0.7488], ["Cl", "4i", 0.1286, 0, 0.87], ["Cl", "4i", 0.37, 0, 0.6272], ["Cl", "8j", 0.1121, 0.2247, 0.113], ["Cl", "8j", 0.1333, 0.2395, 0.6309]], "relaxed_in": "r²SCAN+rVV10", "starting_structure": "a guess, made by putting other elements into another crystal's structure, with its cell estimated from like compounds, by learned potentials and a fit to DFT's volumes"}, "ground_state": {"method": "r²SCAN+rVV10", "program": "dft", "energy_above_hull_meV_per_atom": 0, "magnetic_order": "ferromagnetic", "kind_of_order_is_decided_in_this_method": false}, "notes_on_the_results": {"notes": ["The plasma frequency is 1.82 eV along b, 0.30 at 6° from [101] and 0.23 at 6° from [10−1], with a root mean square of 1.07.", "The resistivity times λ is 51.9 × 10⁻¹⁶ Ω m² along b, 2000 at 6° from [101] and 3300 at 6° from [10−1], with a harmonic mean of 149. A product of over 999 isn't given as a value, since it is only rough, and the k-mesh's noise can make it far too low.", "The mean plasma frequency is 0.73 eV for the majority spin and 0.79 eV for the minority spin, which add in squares. In these sums the two spins have 0.06 and 0.05 states per eV and atom, with root-mean-square velocities of 3.20 and 3.79 × 10⁵ m/s. With one relaxation time, the current's spin polarisation is 7%, in favour of the minority spin.", "Its free electrons move almost only along one direction. Such a metal often opens a gap by a Peierls distortion, which needs a larger cell or less symmetry than the relaxation allows.", "The remaining notes are on the crystal's structure and ground state.", "The magnetic order is undecided, since no order with opposed spins was tried.", "The ground state's Fermi level lies about 0.5 eV below a gap of about 2.0 eV, with 1 hole between them for every 19 atoms."]}, "run_times": {"this_property": ["r²SCAN+rVV10 single point with band energies, 5 runs (19 atoms, 192 k-points, spin-polarised): from 3.9 min (bands at 320 k-points) to 9.7 min (bands at 267 k-points) on 16 vCPUs (Intel Xeon), summing to 32 min.", "BoltzTraP2, band interpolation and Boltzmann transport, 3 runs (19 atoms, 4 bands): from 2 s (44 irreducible k-points) to 4 s (267 irreducible k-points) on 4 vCPUs (Intel Xeon), summing to 8 s.", "Together these used 8.4 vCPU-hours."]}}